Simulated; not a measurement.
{"material": "Fm-3m Ir(111) on C2/c CaGa₄O₇(100)", "family": "metals on semiconductors and insulators", "design": {"substrate": "CaGa4O7", "film": "Ir", "fit": 1}, "method": "One abrupt interface between two stoichiometric slabs in vacuum, at 0 K, with the film strained to the substrate. Indices are on the axes of each space group's standard setting. Each crystal was relaxed beforehand in r²SCAN+rVV10 in VASP. The learned potential PET-MAD ranked its faces and endings, and with D3 chose the arrangement, and but for magnetic metals and some other magnets set the film's thinning and inner displacements and each slab's far face, which DFT holds as they are. r²SCAN+rVV10 in our DFT code (PAW, 480 eV, dipole correction) relaxed up to 6 Å on each side of the interface, and the same atoms of each slab alone, for up to three pairs of endings. The values are those of the pair with the highest work of separation less the cost of its two cuts, which is the potential's less what the bare slabs gain in DFT. Band edges are those of the unstrained bulk crystals in HSE06, plus any spin–orbit shift from r²SCAN in VASP, lined up by the atoms' potentials in each slab's middle, and followed to the interface along any field there.", "check_against_measurements": {"summary": "The barriers were compared with published measurements on 249 pairs, whatever face was measured and with a pair's two barriers related by its measured gap, and were 0.45 eV off for electrons and 0.53 for holes (root mean square), with the largest misses on wide gaps. Their differences between two substrates under one metal beat predicting none, though for electrons only narrowly without the gaps of over 5 eV, but those between two metals on one substrate didn't: they were 0.44 eV off against 0.38, though 70% of those measured at 0.2 eV or more had the right sign. The works were compared with those of 62 pairs, mostly from liquid drops on ceramics or glass and then raised by 28% (the median by which the solid metals' calculated surface energies exceed their liquids' measured surface tensions), and were 0.76 J/m² too high on average, most of all on nitrides, SiC and diamond, and their differences were worse than predicting none (1.04 against 0.54 J/m²). The dipole is unchecked. Where two metals' barriers were calculated to differ by 0.65 eV or more, the measured difference was typically a third of that, so a ranking of metals is the calculation's, and may not hold in real contacts. The 25 electron barriers that were calculated at 0.6 eV or less, with 1.5 eV or more for holes, were 0.5 eV too low on average. About a fifth of the library was added after this comparison: most of its magnets, ordered alloys and semimetals, every crystal of over 24 atoms, and those with Pr, Nd or a noble gas. Eleven electron barriers with those metals, seven of them Cr's, were then 0.77 eV off, or 0.43 without Cr on BN, which was 2.2 eV too low. Three more were stopped unfinished.", "properties": {"electron barrier": {"bar": "missed, with an error in a change of substrate of 0.63 eV, against a bar of 0.40 and 1.31 for predicting no change", "least_change_taken_as_resolved": "0.65 eV"}, "hole barrier": {"bar": "missed, with an error in a change of substrate of 0.80 eV, against a bar of 0.40 and 1.71 for predicting no change", "least_change_taken_as_resolved": "0.8 eV"}}, "failed": {"a barrier's change between two metals on one substrate": "an error of 0.44 eV, against a bar of 0.40 and 0.38 for predicting no change", "work of separation": "an error in a change of 1.04 J/m², against a bar of 0.45 and 0.54 for predicting no change"}}, "known_limit": "Against measurements of liquid metals on crystals with a gap, this method's works of separation did worse than predicting no change. They are those of ideal, clean faces, and can be many times the measured ones, above all on diamond, SiC and nitrides.", "warnings": ["Nothing tests how far the two crystals would react in time, or whether this interface could be grown. Other faces, endings or oxygen contents can give very different values."], "caution": "Some of these results are doubtful; see the notes after them.", "substrate": {"formula": "CaGa4O7", "space_group": "C2/c", "lattice_lengths_A": [13.099, 9.117, 5.619], "face": "(100)", "cells_in_the_ending": 1, "outer_planes_before_relaxing": "O₂, Ga₂ at 0.4 Å, Ga₂O₄ at 1.0 Å, Ca₂O₂ at 2.4 Å", "on_the_relaxed_bare_face": "each element's outermost atom lies at a depth of 0.0 Å for O, 0.7 Å for Ga and 2.3 Å for Ca", "hse06_gap_eV": 4.48, "r2scan_rvv10_gap_without_spin_orbit_coupling_eV": 3.27, "spin_orbit_coupling_included": true, "bare_ionisation_energy_eV": 8.28, "bare_electron_affinity_eV": 3.8}, "film": {"formula": "Ir", "space_group": "Fm-3m", "lattice_lengths_A": [3.833, 3.833, 3.833], "face": "(111)", "cells_in_the_ending": 1, "outer_planes_before_relaxing": "Ir, Ir at 2.2 Å", "note": "The lattice lengths are the unstrained crystal's, and the bare levels the strained film's.", "bare_work_function_eV": 5.63}, "fit": "8 cells of Ir(111) on 1 of CaGa₄O₇(100), with [10-1] along [001], in 51.2 Å² and 120 atoms; the film is strained by +3.7% and −2.9% in the plane and −0.1% along its normal", "values": {"electron_barrier_eV": 1.84, "hole_barrier_eV": 2.64, "work_of_separation_J_per_m2": 1.96, "shortest_distance_across_A": 2.04, "interface_dipole_eV": -0.01}, "standard_errors": {}, "definitions": {"electron_barrier_eV": "The substrate's conduction edge less the Fermi level.", "hole_barrier_eV": "The Fermi level less the substrate's valence edge.", "work_of_separation_J_per_m2": "The energy to part the interface into two relaxed slabs, with the film still strained.", "shortest_distance_across_A": "The shortest distance between an atom of the substrate and one of the film.", "interface_dipole_eV": "How far joining raises the film's levels against the substrate's, from where a common vacuum level puts them."}, "search": ["the learned potential PET-MAD, with D3's dispersion, relaxed 32 placings of 3 pairs of endings, and has a work of separation of 1.98 J/m² for this one", "CaGa₄O₇ ends, before relaxing and in one cell of its face, in O₂, Ga₂ at 0.4 Å, Ga₂O₄ at 1.0 Å, Ca₂O₂ at 2.4 Å"], "other_endings": ["in the same DFT with CaGa₄O₇ ending in CaO, Ga₂O₄ at 1.5 Å, Ga₂ at 2.0 Å, O₂ at 2.4 Å (the cut goes through a plane of Ca₂O₂, and leaves it partly filled, with CaO), which ranks 0.61 J/m² behind: electron barrier 1.23 eV, hole barrier 3.26 eV, dipole +1.56 eV and work of separation 1.20 J/m², with a bare ionisation energy of 7.33 eV for CaGa₄O₇ and Ir–O nearest across (its joined cell's furthest atom, of Ca, moved 1.56 Å; less sure, for a rearranged joined cell)", "in the same DFT with CaGa₄O₇ ending in Ca₂O₂, Ga₂O₄ at 1.5 Å, Ga₂ at 2.0 Å, O₂ at 2.4 Å, which ranks 0.65 J/m² behind: electron barrier 1.36 eV, hole barrier 3.12 eV, dipole +2.53 eV and work of separation 1.36 J/m², with a bare ionisation energy of 6.22 eV for CaGa₄O₇ and Ir–O nearest across (its joined cell's furthest atom, of Ca, moved 0.78 Å; less sure, for a field in a slab)"], "bonding": "shortest distance across 2.04 Å (Ir–O, the film's atom first); contacts within 1.17 times their covalent radii and 0.7 Å of both atoms' shortest: Ir–O 3.9 per nm² at 2.04 Å, Ir–Ga 11.7 per nm² at 2.65–3.00 Å", "structure": {"cell_A": [[5.619, 0.0, 0.0], [0.0, 9.117, 0.0], [0.0, 0.0, 44.8]], "symbols": "O O Ga Ga Ga Ga O O O O Ca Ca O O O O O O Ga Ga Ga Ga O O O O Ga Ga Ga Ga O O O O Ca Ca O O O O O O Ga Ga Ga Ga O O O O Ga Ga Ga Ga O O O O Ca Ca O O O O O O Ga Ga Ga Ga O O Ir Ir Ir Ir Ir Ir Ir Ir Ir Ir Ir Ir Ir Ir Ir Ir Ir Ir Ir Ir Ir Ir Ir Ir Ir Ir Ir Ir Ir Ir Ir Ir Ir Ir Ir Ir Ir Ir Ir Ir Ir Ir Ir Ir Ir Ir Ir Ir", "substrate_atoms": 72, "positions_from_the_learned_potential_A": [[2.09, 5.29, 7.18], [4.9, 3.83, 7.18], [0.72, 8.23, 7.88], [3.53, 0.88, 7.88], [0.45, 5.01, 7.85], [3.26, 4.1, 7.85], [2.48, 8.51, 8.0], [5.29, 0.6, 8.0], [5.39, 6.77, 8.05], [2.58, 2.34, 8.05], [0.81, 2.08, 9.51], [3.62, 7.04, 9.52], [0.5, 4.29, 9.61], [3.31, 4.82, 9.61], [4.61, 2.23, 10.89], [1.8, 6.89, 10.89], [2.04, 0.62, 10.89], [4.85, 8.5, 10.9], [4.15, 3.98, 10.99], [1.34, 5.13, 10.99], [3.77, 0.75, 11.52], [0.96, 8.36, 11.52], [2.46, 3.98, 11.94], [5.26, 5.14, 11.94], [3.73, 0.58, 13.4], [0.93, 8.54, 13.4], [2.35, 3.78, 13.8], [5.16, 5.34, 13.8], [2.08, 0.57, 14.3], [4.89, 8.54, 14.3], [4.07, 3.96, 14.39], [1.26, 5.16, 14.39], [1.49, 2.28, 14.39], [4.3, 6.84, 14.39], [2.53, 6.43, 15.83], [5.34, 2.69, 15.83], [2.53, 8.78, 15.83], [5.34, 0.34, 15.83], [0.76, 6.84, 17.27], [3.57, 2.28, 17.27], [3.8, 5.16, 17.27], [0.99, 3.96, 17.27], [0.17, 8.54, 17.36], [2.98, 0.57, 17.36], [5.53, 5.34, 17.86], [2.72, 3.78, 17.86], [4.14, 8.54, 18.27], [1.33, 0.58, 18.27], [5.43, 5.14, 19.72], [2.62, 3.98, 19.72], [4.03, 8.32, 20.13], [1.22, 0.8, 20.13], [3.78, 5.13, 20.63], [0.97, 4.0, 20.62], [0.12, 8.55, 20.72], [2.93, 0.56, 20.71], [3.18, 6.82, 20.71], [0.37, 2.3, 20.69], [4.25, 1.78, 22.15], [1.43, 7.33, 22.17], [4.23, 4.19, 22.16], [1.42, 4.92, 22.16], [2.4, 2.2, 23.46], [5.21, 6.88, 23.52], [5.54, 0.54, 23.63], [2.72, 8.55, 23.66], [2.01, 3.95, 23.6], [4.81, 5.13, 23.63], [1.62, 0.78, 24.35], [4.43, 8.34, 24.34], [0.44, 4.17, 24.61], [3.24, 4.86, 24.64], [1.94, 8.09, 37.62], [0.53, 7.36, 35.47], [0.53, 8.91, 33.28], [1.94, 8.17, 31.03], [0.54, 7.44, 28.88], [0.54, 9.0, 26.67], [0.53, 5.81, 37.62], [4.75, 5.09, 35.47], [4.74, 6.63, 33.28], [0.53, 5.89, 31.04], [4.76, 5.15, 28.83], [4.79, 6.73, 26.72], [4.74, 8.09, 37.62], [3.34, 7.36, 35.47], [3.34, 8.91, 33.28], [4.75, 8.17, 31.04], [3.35, 7.43, 28.87], [3.38, 8.97, 26.67], [3.34, 5.81, 37.62], [1.94, 5.09, 35.47], [1.93, 6.63, 33.28], [3.34, 5.89, 31.05], [1.92, 5.15, 28.82], [1.92, 6.74, 26.72], [1.94, 3.53, 37.62], [0.53, 2.81, 35.47], [0.53, 4.35, 33.28], [1.94, 3.62, 31.03], [0.54, 2.89, 28.83], [0.52, 4.4, 26.63], [0.53, 1.25, 37.62], [4.75, 0.53, 35.47], [4.74, 2.08, 33.28], [0.52, 1.34, 31.05], [4.73, 0.61, 28.88], [4.73, 2.14, 26.71], [4.74, 3.53, 37.62], [3.34, 2.81, 35.47], [3.34, 4.35, 33.28], [4.75, 3.62, 31.04], [3.35, 2.91, 28.83], [3.32, 4.44, 26.64], [3.34, 1.25, 37.62], [1.94, 0.53, 35.47], [1.93, 2.08, 33.28], [3.33, 1.33, 31.05], [1.94, 0.61, 28.87], [1.97, 2.12, 26.69]], "relaxed_positions_A": [[2.09, 5.29, 7.18], [4.9, 3.83, 7.18], [0.72, 8.23, 7.88], [3.53, 0.88, 7.88], [0.45, 5.01, 7.85], [3.26, 4.1, 7.85], [2.48, 8.51, 8.0], [5.29, 0.6, 8.0], [5.39, 6.77, 8.05], [2.58, 2.34, 8.05], [0.81, 2.08, 9.51], [3.62, 7.04, 9.52], [0.5, 4.29, 9.61], [3.31, 4.82, 9.61], [4.61, 2.23, 10.89], [1.8, 6.89, 10.89], [2.04, 0.62, 10.89], [4.85, 8.5, 10.9], [4.15, 3.98, 10.99], [1.34, 5.13, 10.99], [3.77, 0.75, 11.52], [0.96, 8.36, 11.52], [2.46, 3.98, 11.94], [5.26, 5.14, 11.94], [3.73, 0.58, 13.4], [0.93, 8.54, 13.4], [2.35, 3.78, 13.8], [5.16, 5.34, 13.8], [2.08, 0.57, 14.3], [4.89, 8.54, 14.3], [4.07, 3.96, 14.39], [1.26, 5.16, 14.39], [1.49, 2.28, 14.39], [4.3, 6.84, 14.39], [2.53, 6.43, 15.83], [5.34, 2.69, 15.83], [2.53, 8.78, 15.83], [5.34, 0.34, 15.83], [0.76, 6.84, 17.27], [3.57, 2.28, 17.27], [3.8, 5.16, 17.27], [0.99, 3.96, 17.27], [0.17, 8.54, 17.36], [2.98, 0.57, 17.36], [5.53, 5.34, 17.86], [2.72, 3.78, 17.86], [4.14, 8.54, 18.27], [1.33, 0.58, 18.27], [5.42, 5.14, 19.73], [2.62, 3.98, 19.72], [4.03, 8.31, 20.12], [1.22, 0.8, 20.13], [3.78, 5.12, 20.63], [0.97, 3.99, 20.63], [0.12, 8.56, 20.72], [2.93, 0.56, 20.71], [3.18, 6.81, 20.71], [0.37, 2.3, 20.7], [4.26, 1.75, 22.16], [1.43, 7.34, 22.16], [4.21, 4.18, 22.16], [1.41, 4.92, 22.16], [2.4, 2.2, 23.43], [5.21, 6.86, 23.48], [5.56, 0.53, 23.64], [2.75, 8.55, 23.62], [2.02, 3.95, 23.6], [4.82, 5.12, 23.62], [1.65, 0.78, 24.34], [4.45, 8.31, 24.34], [0.45, 4.17, 24.61], [3.26, 4.86, 24.63], [1.93, 8.1, 37.6], [0.53, 7.38, 35.45], [0.52, 8.92, 33.26], [1.93, 8.18, 31.03], [0.53, 7.46, 28.87], [0.54, 9.02, 26.66], [0.53, 5.82, 37.6], [4.74, 5.1, 35.45], [4.74, 6.65, 33.26], [0.53, 5.9, 31.04], [4.74, 5.17, 28.82], [4.77, 6.75, 26.7], [4.74, 8.1, 37.6], [3.34, 7.38, 35.45], [3.33, 8.92, 33.26], [4.74, 8.18, 31.03], [3.34, 7.45, 28.86], [3.34, 8.99, 26.65], [3.34, 5.82, 37.6], [1.93, 5.1, 35.45], [1.93, 6.65, 33.26], [3.33, 5.9, 31.05], [1.92, 5.17, 28.81], [1.9, 6.75, 26.71], [1.93, 3.54, 37.6], [0.53, 2.82, 35.45], [0.52, 4.37, 33.26], [1.93, 3.62, 31.03], [0.52, 2.9, 28.82], [0.52, 4.42, 26.63], [0.53, 1.26, 37.6], [4.74, 0.54, 35.45], [4.74, 2.09, 33.26], [0.52, 1.35, 31.05], [4.72, 0.62, 28.87], [4.72, 2.15, 26.71], [4.74, 3.54, 37.6], [3.34, 2.82, 35.45], [3.33, 4.37, 33.26], [4.74, 3.62, 31.04], [3.34, 2.92, 28.83], [3.31, 4.46, 26.64], [3.34, 1.26, 37.6], [1.93, 0.54, 35.45], [1.93, 2.09, 33.26], [3.33, 1.34, 31.06], [1.93, 0.62, 28.85], [1.96, 2.13, 26.69]], "largest_force_eV_per_A": 0.02}, "notes_on_the_results": {"warnings": ["The slab of CaGa₄O₇ carries a field, by which its levels are put 0.20 eV lower at the interface than in its middle. The values are less sure for that."]}, "run_times": ["structure search with the learned potential PET-MAD and D3 (120 atoms): 313 s on 16 vCPUs (AMD EPYC).", "r²SCAN+rVV10 potentials and edges of a bulk crystal in our DFT code (24 atoms): 10 s on 16 vCPUs (AMD EPYC).", "HSE06 band edges of a bulk crystal in our DFT code (24 atoms): 11 s on 60 vCPUs (AMD EPYC).", "r²SCAN+rVV10 relaxation of a slab in our DFT code, 7 runs (48 to 120 atoms): 35 to 743 s each on 16 vCPUs (AMD EPYC, Intel Xeon).", "r²SCAN+rVV10 single point of a slab in our DFT code, 7 runs (48 to 120 atoms): 64 to 826 s each on 16 vCPUs (AMD EPYC, Intel Xeon)."]}